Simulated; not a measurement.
{"material": "P3₁21 Te(10-10) on P4₂/mnm GeO₂(100)", "family": "junctions of semiconductors and insulators", "design": {"substrate": "GeO2", "film": "Te", "fit": 1}, "method": "One abrupt interface between two stoichiometric slabs in vacuum, at 0 K, with the film strained to the substrate. Each crystal was relaxed beforehand in r²SCAN+rVV10 in VASP. The learned potential PET-MAD ranked its faces and endings, and with D3 chose the arrangement, and but for a ferromagnet set the film's thinning and inner displacements and each slab's far face, which DFT holds as they are. r²SCAN+rVV10 in our DFT code (PAW, 480 eV, dipole correction) relaxed up to 6 Å on each side of the interface, and the same atoms of each slab alone, for up to three pairs of endings. The values are those of the pair with the highest work of separation less what its two cuts cost in the potential. Band edges are those of the unstrained bulk crystals in HSE06, plus any spin–orbit shift from r²SCAN in VASP, lined up by the atoms' potentials in each slab's middle, and followed to the interface along any field there.", "check_against_measurements": {"summary": "The valence offsets were compared with published measurements on 103 pairs, whatever face was measured, and the conduction offsets on 40, many of them derived from measured gaps. They were 0.91 and 0.93 eV off (root mean square). Half of the valence offsets were within 0.38 eV, but 19 missed by over 1 eV, and the worst by 3.9 eV. Sorted afterwards, those with a face that is said to be made neutral by a partly filled plane, or with a warning of a field, did no better than predicting no change, and those with a gap of over 6 eV were about 1.2 eV off. The work and the dipole are unchecked. About a fifth of the library was added after this comparison: most of its magnets, ordered alloys and semimetals, every crystal of over 24 atoms, and those with Pr, Nd or a noble gas.", "properties": {"valence offset": {"bar": "missed, with a mean error in a change of 0.92 eV, against a bar of 0.35 and 1.76 for predicting no change", "least_change_taken_as_resolved": "0.95 eV"}, "conduction offset": {"bar": "missed, with a mean error in a change of 0.70 eV, against a bar of 0.35 and 1.42 for predicting no change", "least_change_taken_as_resolved": "0.95 eV"}}}, "warnings": ["Nothing tests whether the two crystals would react, or whether this interface could be grown. Other faces, endings or oxygen contents can give very different values."], "caution": "Some of these results are doubtful; see the notes after them.", "substrate": {"formula": "GeO2", "space_group": "P4_2/mnm", "lattice_lengths_A": [4.4, 4.4, 2.875], "face": "(100)", "cells_in_the_ending": 1, "outer_planes_before_relaxing": "O, Ge at 0.9 Å, O at 1.7 Å, O at 2.2 Å", "hse06_gap_eV": 3.75, "spin_orbit_coupling_included": true, "bare_ionisation_energy_eV": 9.57, "bare_electron_affinity_eV": 5.82}, "film": {"formula": "Te", "space_group": "P3_121", "lattice_lengths_A": [4.467, 4.467, 5.95], "face": "(10-10)", "cells_in_the_ending": 1, "outer_planes_before_relaxing": "Te, Te at 1.0 Å, Te at 2.1 Å", "hse06_gap_eV": 0.41, "spin_orbit_coupling_included": true, "bare_ionisation_energy_eV": 4.63, "bare_electron_affinity_eV": 4.22}, "fit": "1 cell of Te(10-10) on 2 of GeO₂(100), with [1-210] along [010], in 25.3 Å² and 66 atoms; the film is strained by −1.5% and −3.4% in the plane and +3.7% along its normal", "values": {"valence_offset_eV": 4.05, "conduction_offset_eV": 0.71, "work_of_separation_J_per_m2": 0.33, "shortest_distance_across_A": 3.15, "interface_dipole_eV": -0.89, "alignment": "a broken gap (type III), with the lower conduction edge in GeO₂ and the higher valence edge in Te"}, "standard_errors": {"valence_offset_eV": 0.2, "conduction_offset_eV": 0.2}, "definitions": {"valence_offset_eV": "The film's valence edge less the substrate's.", "conduction_offset_eV": "The film's conduction edge less the substrate's.", "work_of_separation_J_per_m2": "The energy to part the interface into two relaxed slabs, with the film still strained.", "shortest_distance_across_A": "The shortest distance between an atom of the substrate and one of the film.", "interface_dipole_eV": "How far joining raises the film's levels against the substrate's, from where a common vacuum level puts them.", "standard_errors": "Rough allowances for tied endings, a field in a slab or charge in r²SCAN's bands. They aren't statistical, and leave out the method's own error."}, "search": ["the learned potential PET-MAD, with D3's dispersion, relaxed 32 placings, and has a work of separation of 0.41 J/m² for this one", "GeO₂ ends, before relaxing and in one cell of its face, in O, Ge at 0.9 Å, O at 1.7 Å, O at 2.2 Å", "Te ends, before relaxing and in one cell of its face, in Te, Te at 1.0 Å, Te at 2.1 Å"], "other_endings": [], "bonding": "shortest distance across 3.15 Å (Te–O, the film's atom first); contacts within 1.17 times their covalent radii and 0.7 Å of both atoms' shortest: none", "structure": {"cell_A": [[0.0, 4.4, 0.0], [-5.751, 0.0, 0.0], [0.0, 0.0, 56.0]], "symbols": "O Ge O O Ge O O Ge O O Ge O O Ge O O Ge O O Ge O O Ge O O Ge O O Ge O O Ge O O Ge O O Ge O O Ge O O Ge O O Ge O Te Te Te Te Te Te Te Te Te Te Te Te Te Te Te Te Te Te", "substrate_atoms": 48, "positions_from_the_learned_potential_A": [[-2.88, 1.6, 6.97], [-1.44, 2.12, 7.94], [-2.88, 3.2, 8.71], [-1.44, 0.92, 9.33], [-2.88, 0.0, 10.14], [-1.44, 3.54, 10.99], [-2.88, 1.34, 11.49], [-1.44, 2.2, 12.35], [-2.88, 3.06, 13.2], [-1.44, 0.86, 13.69], [-2.88, 0.0, 14.55], [-1.44, 3.54, 15.4], [-2.88, 1.34, 15.89], [-1.44, 2.2, 16.74], [-2.88, 3.06, 17.6], [-1.44, 0.86, 18.09], [-2.88, 0.0, 18.94], [-1.44, 3.55, 19.82], [-2.88, 1.34, 20.32], [-1.44, 2.21, 21.14], [-2.87, 3.12, 21.99], [-1.44, 1.01, 22.59], [-2.87, 4.34, 23.34], [-1.44, 3.82, 24.35], [-0.0, 1.6, 6.97], [-4.31, 2.12, 7.94], [-5.75, 3.2, 8.71], [-4.31, 0.92, 9.33], [-5.75, 0.0, 10.14], [-4.31, 3.54, 10.99], [-0.0, 1.34, 11.49], [-4.31, 2.2, 12.35], [0.0, 3.06, 13.2], [-4.31, 0.86, 13.69], [0.0, 0.0, 14.55], [-4.31, 3.54, 15.4], [0.0, 1.34, 15.89], [-4.31, 2.2, 16.74], [0.0, 3.06, 17.6], [-4.31, 0.86, 18.09], [0.0, 0.0, 18.94], [-4.31, 3.55, 19.82], [-0.0, 1.34, 20.33], [-4.31, 2.21, 21.14], [-0.0, 3.12, 21.99], [-4.31, 1.02, 22.59], [-0.0, 4.34, 23.33], [-4.31, 3.81, 24.34], [-1.72, 0.02, 49.03], [-5.5, 2.69, 48.06], [-3.57, 0.07, 46.92], [-1.48, 2.29, 44.91], [-5.28, 0.51, 43.86], [-3.35, 2.32, 42.8], [-1.44, 0.11, 40.9], [-5.28, 2.71, 39.84], [-3.35, 0.12, 38.78], [-1.44, 2.31, 36.89], [-5.28, 0.51, 35.83], [-3.35, 2.32, 34.77], [-1.44, 0.11, 32.87], [-5.28, 2.71, 31.82], [-3.32, 0.07, 30.73], [-1.25, 2.13, 28.78], [-5.05, 0.35, 27.68], [-3.11, 2.1, 26.7]], "relaxed_positions_A": [[-2.88, 1.6, 6.97], [-1.44, 2.12, 7.94], [-2.88, 3.2, 8.71], [-1.44, 0.92, 9.33], [-2.88, 0.0, 10.14], [-1.44, 3.54, 10.99], [-2.88, 1.34, 11.49], [-1.44, 2.2, 12.35], [-2.88, 3.06, 13.2], [-1.44, 0.86, 13.69], [-2.88, 0.0, 14.55], [-1.44, 3.54, 15.4], [-2.88, 1.34, 15.89], [-1.44, 2.2, 16.74], [-2.88, 3.06, 17.6], [-1.44, 0.86, 18.09], [-2.88, 0.0, 18.94], [-1.44, 3.54, 19.79], [-2.88, 1.34, 20.31], [-1.44, 2.2, 21.15], [-2.88, 3.13, 21.97], [-1.44, 1.0, 22.58], [-2.88, 4.33, 23.35], [-1.44, 3.78, 24.31], [-0.0, 1.6, 6.97], [-4.31, 2.12, 7.94], [-5.75, 3.2, 8.71], [-4.31, 0.92, 9.33], [-5.75, 0.0, 10.14], [-4.31, 3.54, 10.99], [-0.0, 1.34, 11.49], [-4.31, 2.2, 12.35], [0.0, 3.06, 13.2], [-4.31, 0.86, 13.69], [0.0, 0.0, 14.55], [-4.31, 3.54, 15.4], [0.0, 1.34, 15.89], [-4.31, 2.2, 16.74], [0.0, 3.06, 17.6], [-4.31, 0.86, 18.09], [0.0, 0.0, 18.94], [-4.31, 3.54, 19.79], [-0.0, 1.34, 20.31], [-4.31, 2.2, 21.15], [-0.0, 3.12, 21.96], [-4.32, 1.01, 22.58], [-0.01, 4.32, 23.34], [-4.32, 3.77, 24.3], [-1.68, -0.07, 48.93], [-5.46, 2.6, 47.97], [-3.52, -0.02, 46.82], [-1.44, 2.2, 44.81], [-5.23, 0.42, 43.76], [-3.31, 2.22, 42.7], [-1.39, 0.02, 40.81], [-5.23, 2.62, 39.75], [-3.31, 0.02, 38.69], [-1.39, 2.22, 36.79], [-5.23, 0.42, 35.74], [-3.31, 2.22, 34.67], [-1.39, 0.02, 32.78], [-5.23, 2.62, 31.72], [-3.27, -0.0, 30.66], [-1.24, 2.11, 28.72], [-5.07, 0.31, 27.65], [-3.11, 2.07, 26.66]], "largest_force_eV_per_A": 0.029}, "notes_on_the_results": {"warnings": ["The slab of GeO₂ carries a field, by which its levels are put 0.12 eV lower at the interface than in its middle. The values are less sure for that.", "In r²SCAN's narrower gaps the two crystals' bands overlap, so charge that passes between them may make the offsets too small."]}, "run_times": ["structure search with the learned potential PET-MAD and D3 (66 atoms): 176 s on 16 vCPUs (AMD EPYC).", "r²SCAN+rVV10 potentials and edges of a bulk crystal in our DFT code, 2 runs (3 to 6 atoms): 4 s each on 16 vCPUs (AMD EPYC).", "HSE06 band edges of a bulk crystal in our DFT code, 2 runs (3 to 6 atoms): 5 to 7 s each on 16 vCPUs (AMD EPYC).", "r²SCAN+rVV10 relaxation of a slab in our DFT code, 3 runs (18 to 66 atoms): 24 to 114 s each on 16 vCPUs (AMD EPYC).", "r²SCAN+rVV10 single point of a slab in our DFT code, 3 runs (18 to 66 atoms): 10 to 74 s each on 16 vCPUs (AMD EPYC, Intel Xeon)."]}